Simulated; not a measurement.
{"reaction": "Al(CH3)3 + CH3CH(CH3)OH → Al(CH3CH(CH3)O)(CH3)2 + CH4", "what": "Protolysis in the gas: the CH3CH(CH3)O of CH3CH(CH3)OH takes the place of CH3 on Al, and that leaves with its H.", "abbreviations": {"CH3CH(CH3)O": "isopropoxide"}, "about": "One reaction of two uncharged molecules in the gas. The first is a precursor for atomic layer or chemical vapour deposition, a fragment of one or the product of its earlier exchanges, and the other a co-reactant, etchant, by-product or radical that it may meet. Such reactions run where doses overlap, and are only analogues of those on a surface. The reaction was listed by rule, so the same pair may react faster in another way, and its molecules may never have been made. Each is taken as a monomer, though some, such as BH3 and many of Al's, dimerise. Formulas show which atoms are joined, and no multiple bonds.", "method": {"program": "PySCF 2.15.1, in Gaussian basis sets with density fitting. Elements beyond Kr have scalar-relativistic core potentials, and lighter ones no relativity.", "search": "The learned potential OrbMol-v2 searched each molecule's shapes, conformers and spins. It sought the path from random guesses with the bonds half made, and by drawing the free molecules together, and followed each saddle down on both sides. Isomers of one complex are taken to interconvert freely.", "structures": "The lowest few forms of each molecule and the lowest path's saddles were relaxed in ωB97X-D3(BJ), in def2-TZVP with def2-SVP on C and H. So were that path's intermediates, and the reactants' complex and the deepest one where the potential binds them by over 34 kJ/mol, in one whole spin. That functional also gave the harmonic vibrations (by finite differences), the dipoles, the Mayer bond orders and the Hirshfeld charges, whose free atoms are spherical, spin-restricted Hartree–Fock ones.", "energies": "Single points on those structures in def2-TZVPD, with no counterpoise correction. ωB97M-V is the main method, and each molecule has the spin that is lowest in it. Open shells are unrestricted, and so is a singlet saddle, pair's complex or molecule with a partly filled d shell, where ωB97X-D3(BJ) finds that lower. Those states were tested for stability only in that functional, from which the others start. The d⁰ molecules of Cr, Ru and Os were tested too, unless a doubt says otherwise, but are taken as open shells only where all four functionals prefer that by 8 kJ/mol or more, since exact exchange favours it. Other singlet molecules are restricted and untested. r²SCAN has no exact exchange, and usually puts barriers too low. Spin–orbit coupling is left out, but for the levels of free O, OH and halogen atoms, which are from separate first-order PBE0 runs in our DFT code.", "CCSD(T)": "On restricted Hartree–Fock orbitals with a frozen core, in def2-TZVPP, plus MP2's change on going to def2-QZVPP. It isn't extrapolated to a complete basis. Transition metals' outer s and p shells, and the d shells of Ga to Br and In to I, are correlated in these valence bases with no counterpoise correction, which overbinds their saddles and complexes (by up to 26 kJ/mol, or 39%, in a few tests in MP2).", "thermal_terms": "Ideal gases at 1 bar, of rigid rotors with unscaled harmonic vibrations, each in one conformer. The entropy of modes under about 100 cm⁻¹ is damped by Grimme's formula. All the methods share these terms.", "rates": "Transition-state theory from the free reactants over each saddle, with Eckart's tunnelling. That is in series with their meeting, as hard spheres 5 Å across, and with the products' parting, by detailed balance with such a meeting (or for a single product, with its falling apart at kT/h). They're forward rates, in the limit of high pressure, with any complex in a steady state. An error of 10 kJ/mol changes one eightfold at 300 °C. The shared entropies' error can be tenfold too, and isn't in the spread."}, "known_errors": ["Against measurements on small molecules, ωB97M-V missed three of our five marks. Its reaction enthalpies are off by 7 kJ/mol on average (8%) in 27 cases with no transition metal, which passed, and by 20 (24%) in 14 with one, which missed. Its 16 rates of abstraction are off threefold on average, which passed. Its 12 other rates are off twentyfold, and their changes between like cases by 106%, which missed. The worst are its only two of transition metals: Ti(NMe2)4 with NH3 is ten million times too slow, for no known reason, and Fe(CO)4 with H2, which changes spin, 20,000 times too fast. Its 20 activation energies are off by 7 kJ/mol (42%), which missed. In that order CCSD(T), which lacks that Ti case, is off by 6%, 16%, elevenfold, eightfold and 21%. Four more cases have no calculated rate. Nearly all the rates are of silanes and germanes, and none is of Mo, W, Ru, Rh or Ir, nor of an exchange between centres, a silylation, an addition to an oxo or a transfer of O.", "In 47 random cases with a rate, most of them small, a separate search from other random starts gave one over ten times higher in 1 (2%), by 300,000 times, and over ten times lower in 2.", "DFT refines only the potential's lowest saddle for a stage, unless that fails. "], "molecules": {"Al(CH3)3": {"spin": "singlet", "reacting_bonds": ["Al–C 1.96 Å, order 1.05"], "dipole_D": 0.01, "symmetry_number": 6}, "CH3CH(CH3)OH": {"spin": "singlet", "reacting_bonds": ["H–O 0.96 Å, order 0.98"], "dipole_D": 1.7, "symmetry_number": 1}, "Al(CH3CH(CH3)O)(CH3)2": {"spin": "singlet", "reacting_bonds": ["Al–O 1.70 Å, order 1.14"], "charges_e": ["Al +0.61"], "dipole_D": 0.99, "symmetry_number": 1}, "CH4": {"spin": "singlet", "reacting_bonds": ["H–C 1.10 Å, order 1.00"], "dipole_D": 0.0, "symmetry_number": 12}}, "reaction_enthalpy_at_298_K_kJ_mol": {"ωB97M-V": -146.7, "PW6B95-D3(BJ)": -148.8, "PBE0-D3(BJ)": -140.9, "r²SCAN-D4": -150.7, "CCSD(T)": -149.2, "range": "9.8 kJ/mol, 7% of their mean size", "signs": "agree"}, "of_which_zero_point_kJ_mol": 1.0, "reaction_entropy_at_298_K_J_mol_K": -24.2, "ωB97M-V_reaction_free_energy_at_1_bar_kJ_mol": {"100 °C": -137.3, "200 °C": -134.0, "300 °C": -130.5, "400 °C": -126.9}, "paths": [{"whole_spin": "singlet", "tries": 176, "path": "The lowest found. A lower one may exist.", "stages": [{"saddle_between": "the reactants' complex and the products' complex, by descents on the potential, whose saddle is like this one", "imaginary_mode_cm-1": "1275i", "enthalpy_over_the_free_reactants_at_298_K_kJ_mol": {"ωB97M-V": -24.5, "PW6B95-D3(BJ)": -23.6, "PBE0-D3(BJ)": -32.3, "r²SCAN-D4": -42.5, "CCSD(T)": -23.0, "range": "19.5 kJ/mol, 67% of their mean size", "signs": "agree"}, "of_which_zero_point_kJ_mol": -2.4, "entropy_at_298_K_J_mol_K": -179.3, "parting": ["Al–C 2.14 Å, order 0.66", "H–O 1.19 Å, order 0.47"], "forming": ["Al–O 1.88 Å, order 0.60", "H–C 1.48 Å, order 0.39"], "other_bonds_between_the_two": ["Al–H 1.80 Å, order 0.14"], "charge_on_the_first_reactants_atoms_e": -0.04, "structure_Å": "Al 0.00 0.00 0.00; C 0.42 1.92 0.84; H 0.69 2.79 0.23; H -0.68 1.97 0.94; H 0.80 2.07 1.87; C -0.86 0.19 -1.74; H -0.84 -0.77 -2.30; H -0.36 0.94 -2.37; H -1.92 0.48 -1.65; C -0.68 -1.19 1.40; H -0.03 -1.24 2.29; H -1.67 -0.85 1.74; H -0.82 -2.22 1.03; C 4.16 -0.23 0.60; H 4.85 -0.80 1.23; H 4.52 -0.26 -0.44; H 4.17 0.82 0.93; C 2.75 -0.80 0.68; H 2.40 -0.75 1.73; C 2.68 -2.25 0.21; H 1.65 -2.64 0.29; H 3.33 -2.89 0.82; H 3.00 -2.32 -0.84; O 1.87 -0.01 -0.13; H 1.46 0.98 0.37"}], "lowest_complexes_found": [{"what": "the reactants' complex", "enthalpy_over_the_free_reactants_at_298_K_kJ_mol": {"ωB97M-V": -86.4, "PW6B95-D3(BJ)": -83.6, "PBE0-D3(BJ)": -83.6, "r²SCAN-D4": -87.5, "range": "3.9 kJ/mol, 5% of their mean size", "signs": "agree"}, "entropy_at_298_K_J_mol_K": -168.6, "parting": ["Al–C 1.98 Å, order 1.02", "H–O 0.97 Å, order 0.94"], "forming": ["Al–O 2.00 Å, order 0.41", "H–C 2.94 Å, order 0.00"], "charge_on_the_first_reactants_atoms_e": -0.31}]}], "rates": {"°C": [100, 200, 300, 400], "log10_rate_constant_cm3_per_molecule_and_s": {"ωB97M-V": [-12.4, -12.9, -13.3, -13.5], "PW6B95-D3(BJ)": [-12.5, -13.0, -13.4, -13.6], "PBE0-D3(BJ)": [-11.3, -12.1, -12.6, -12.9], "r²SCAN-D4": [-10.0, -11.0, -11.6, -12.1], "CCSD(T)": [-12.6, -13.1, -13.4, -13.6], "range": [2.6, 2.1, 1.8, 1.5]}, "ωB97M-V_log10_chance_per_collision": [-3.0, -3.6, -4.0, -4.2], "ωB97M-V_limited_at_300_°C_by": "a saddle", "ωB97M-V_tunnelling_factor_at_the_highest_saddle": [1.0, 1.0, 1.0, 1.0]}, "doubts": ["Some of these results are doubtful; see the notes after them."], "notes_on_the_results": {"doubts": ["Its highest saddle lies below the free reactants in electronic energy, where transition-state theory overstates the rate. No barrier was sought on the way into the complex before it."]}, "run_times": ["search over shapes, conformers and spins, with the learned potential OrbMol-v2, 4 runs (5 to 20 atoms): 9 to 70 s each on 4 vCPUs (AMD EPYC, Intel Xeon).", "ωB97X-D3(BJ) relaxations and vibrations, and single points in four functionals, in PySCF, 3 runs (5 to 13 atoms): 15 to 320 s each on 4 vCPUs (AMD EPYC).", "ωB97X-D3(BJ) relaxations and vibrations, and single points in four functionals, in PySCF (20 atoms): 726 s on 8 vCPUs (AMD EPYC).", "search for a reaction's path, with the learned potential OrbMol-v2, 2 runs (25 atoms): 520 to 1,071 s each on 16 vCPUs (AMD EPYC, Intel Xeon).", "ωB97X-D3(BJ) saddle search and vibrations, and single points in four functionals, in PySCF (25 atoms): 1,232 s on 8 vCPUs (AMD EPYC).", "ωB97X-D3(BJ) relaxation of a complex, its vibrations, and single points in four functionals, in PySCF (25 atoms): 1,212 s on 8 vCPUs (AMD EPYC).", "CCSD(T) in a triple-zeta basis, and MP2 in that and a quadruple-zeta one, in PySCF (25 atoms): 3,475 s on 32 vCPUs (AMD EPYC).", "CCSD(T) in a triple-zeta basis, and MP2 in that and a quadruple-zeta one, in PySCF, 2 runs (12 to 13 atoms): 253 to 398 s each on 8 vCPUs (AMD EPYC, Intel Xeon).", "CCSD(T) in a triple-zeta basis, and MP2 in that and a quadruple-zeta one, in PySCF (20 atoms): 2,099 s on 16 vCPUs (Intel Xeon).", "CCSD(T) in a triple-zeta basis, and MP2 in that and a quadruple-zeta one, in PySCF (5 atoms): 7 s on 4 vCPUs (AMD EPYC)."]}